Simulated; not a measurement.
{"series": "Adsorption of HNMe2 on the Cl-ended (100) faces of Si and Ge", "what_changes": "the share of Ge", "about": "These values are gathered from the members' own records, and the series may have further members that aren't given here. A pair of members is compared in the methods that have both. The methods disagree on it if two put it in opposite orders, each by more than any stated margin, and it's otherwise too close to tell if one is within that margin. Signs are counted likewise. A percentage is null where the mean size is within the margin. Agreement between methods doesn't show that they're right.", "quantities": [{"quantity": "adsorption energy, in eV", "methods_and_checks": ["Plane-wave PAW DFT, with one adsorbate in a periodic slab's cell. A learned potential proposed the poses, r²SCAN+rVV10 relaxed the best, and the other functionals took its lowest structure, which they relaxed again on metals and left as it was elsewhere, so another form may be lower in them. Each value is for the lowest structure found in which the adsorbate stays whole, counted from the clean slab and the free adsorbate, and is negative for binding. A member that reacted in every start, or in effect in its lowest structure, is missing. Reactions weren't searched for and no barrier was calculated, so a member with no remark on a lower product may be only metastable too. Members can also differ in their cell, as each one's coverage shows, and unlike surfaces in their slab's thickness and in how fully they're ended."], "members": [{"member": "Si(100)-(2×1), with one Cl on each dimer atom", "note": "0.8 per nm²; no bond to the surface; its class is unchecked against measurements", "r²SCAN+rVV10": -0.27, "rev-vdW-DF2": -0.24, "RPBE-D3": -0.25, "HSE06-D3": -0.26, "ωB97M-V": -0.28}, {"member": "Si₀.₅Ge₀.₅(100)-(2×1), with one Cl on each dimer atom", "note": "0.8 per nm²; N bonded to the surface's Ge at 2.06 Å, with 1 Ge–Cl bond of the slab opened; its class is unchecked against measurements", "r²SCAN+rVV10": -0.59, "rev-vdW-DF2": -0.55, "RPBE-D3": -0.31, "HSE06-D3": -0.55, "ωB97M-V": -0.69}, {"member": "Ge(100)-(2×1), with one Cl on each dimer atom", "note": "0.8 per nm²; N bonded to the surface's Ge at 2.09 Å, hydrogen-bonded; its class is unchecked against measurements", "r²SCAN+rVV10": -0.56, "rev-vdW-DF2": -0.52, "RPBE-D3": -0.29, "HSE06-D3": -0.51, "ωB97M-V": -0.6}], "agreement": {"margin": 0.05, "all methods": {"on_each_member's_sign": {"agree": 3, "disagree": 0}, "on_each_pair's_order": {"agree": 1, "disagree": 0, "too_close_to_tell": 2}}, "rev-vdW-DF2 against r²SCAN+rVV10": {"on_each_member's_sign": {"agree": 3, "disagree": 0}, "on_each_pair's_order": {"agree": 2, "disagree": 0, "too_close_to_tell": 1}, "mean_difference": 0.0367, "mean_absolute_difference_as_percent_of_the_mean_size": 7.7, "mean_absolute_difference_in_changes_between_members_as_percent_of_their_mean_size": 3.1}, "RPBE-D3 against r²SCAN+rVV10": {"on_each_member's_sign": {"agree": 3, "disagree": 0}, "on_each_pair's_order": {"agree": 1, "disagree": 0, "too_close_to_tell": 2}, "mean_difference": 0.19, "mean_absolute_difference_as_percent_of_the_mean_size": 40.1, "mean_absolute_difference_in_changes_between_members_as_percent_of_their_mean_size": 81.3}, "HSE06-D3 against r²SCAN+rVV10": {"on_each_member's_sign": {"agree": 3, "disagree": 0}, "on_each_pair's_order": {"agree": 2, "disagree": 0, "too_close_to_tell": 1}, "mean_difference": 0.0333, "mean_absolute_difference_as_percent_of_the_mean_size": 7.0, "mean_absolute_difference_in_changes_between_members_as_percent_of_their_mean_size": 12.5}, "ωB97M-V against r²SCAN+rVV10": {"on_each_member's_sign": {"agree": 3, "disagree": 0}, "on_each_pair's_order": {"agree": 2, "disagree": 0, "too_close_to_tell": 1}, "mean_difference": -0.05, "mean_absolute_difference_as_percent_of_the_mean_size": 10.6, "mean_absolute_difference_in_changes_between_members_as_percent_of_their_mean_size": 28.1}}}]}